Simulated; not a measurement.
{"formula": "LaSb3Te6", "space_group": "P2_1/m", "property": "Bader charges", "method": {"name": "r²SCAN+rVV10, with Bader's analysis of the density", "program": "our DFT code", "known_error": "In our tests on over 100 crystals, our DFT code's and VASP's mean charges of an element differed by 0.01 e in the median, and by about 0.3 e at most, in perchlorates, where our DFT code's match a calculation with all the electrons."}, "notes": ["Sites are numbered by element in the order of the structure's list, and are given only where an element's atoms differ by 0.05 e or more.", "A Bader charge is not an oxidation state: in a salt it's usually smaller, and in an alloy it also counts how the atoms share the space.", "Our own script averages the atoms' charges, and gives any maximum of the density on a bond between two like atoms of a non-metal or metalloid to those atoms.", "The values leave out spin–orbit coupling.", "The remaining notes are on the crystal's structure and ground state.", "Without spin–orbit coupling, a narrow gap in r²SCAN+rVV10 of a compound of Sb, Te, Hg or Tl can be too wide as well as too narrow.", "With spin–orbit coupling a gap in r²SCAN+rVV10 is usually too narrow, so it needn't be nearer the real one than the gap without."], "caution": "The crystal's structure or ground state is in some doubt; see the notes after the results.", "values": {"mean_charges_e": {"La": 1.68, "Sb": 0.64, "Te": -0.6}, "charges_of_unlike_sites_e": {"Te1": -0.39, "Te2": -0.5, "Te3": -0.43, "Te4": -0.71, "Te5": -0.65, "Te6": -0.91}, "mean_basin_volumes_Å3": {"La": 23.2, "Sb": 26.6, "Te": 40.1}}, "structure": {"cell": {"a": 13.04, "b": 4.298, "c": 13.028, "beta": 109.71}, "sites": [["La", "2e", 0.1941, 0.25, 0.0425], ["Sb", "2e", 0.3466, 0.25, 0.4537], ["Sb", "2e", 0.6073, 0.25, 0.1432], ["Sb", "2e", 0.9508, 0.25, 0.6917], ["Te", "2e", 0.1286, 0.25, 0.476], ["Te", "2e", 0.2346, 0.25, 0.798], ["Te", "2e", 0.5659, 0.25, 0.3867], ["Te", "2e", 0.6013, 0.25, 0.9208], ["Te", "2e", 0.756, 0.25, 0.7456], ["Te", "2e", 0.9743, 0.25, 0.1141]], "relaxed_in": "r²SCAN+rVV10", "starting_structure": "a guess, made by putting other elements into a known structure and scaling its cell"}, "ground_state": {"method": "r²SCAN+rVV10", "program": "our DFT code", "energy_above_hull_meV_per_atom": 33, "magnetic_order": "none"}, "notes_on_the_results": {"notes": ["The remaining notes are on the crystal's structure and ground state.", "The ground state's band edges weren't searched for again with spin–orbit coupling, so its gap with that may be too wide."]}, "run_times": {"this_property": ["Our DFT code, r²SCAN+rVV10 single point with Bader charges (20 atoms, 56 k-points): 30 s on 16 vCPUs (AMD EPYC)."]}}